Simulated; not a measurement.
{"series": "Ideal strengths of zinc-blende AlSb", "what_changes": "the load", "about": "These values are gathered from the members' own records, and the series may have further members that aren't given here. A pair of members is compared in the methods that have both. The methods disagree on it if two put it in opposite orders, each by more than any stated margin, and it's otherwise too close to tell if one is within that margin. Signs are counted likewise. A percentage is null where the mean size is within the margin. Agreement between methods doesn't show that they're right.", "quantities": [{"quantity": "the peak stress, in GPa", "methods_and_checks": [{"for": ["tension along [1 0 0]", "tension along [1 1 0]", "tension along [1 1 1]"], "about": "The ideal strength is the first peak of the true stress against the engineering strain, along a path that keeps the cell's periodicity and the symmetry that the load leaves. It is an upper bound for a crystal with no defects, and real ones usually fail far below it. Each functional followed its own path in VASP 6.6.1 (a patched build), but any value of HSE06's is an estimate from a single point. On the cases calculated so far, the main method missed its check against published measurements, most of them taken from abstracts or at second hand: the limit in tension should be at least the strength of the best whiskers, nanowires and sheets, and was 2.4 times that at the median of 31 axes. But it was over 10% below in 5, mostly fcc metals along [1 1 0], whose measurements are themselves doubtful. Over all, the order was right in 84% of the pairs whose measurements differ by over 30%."}, {"for": ["shear on (1 1 1) along [-1 -1 2]", "shear on (1 1 1) along [1 -1 0]", "shear on (1 1 1) along [1 1 -2]"], "about": "The ideal strength is the first peak of the true stress against the engineering strain, along a path that keeps the cell's periodicity and the symmetry that the load leaves. It is an upper bound for a crystal with no defects, and real ones usually fail far below it. Each functional followed its own path in VASP 6.6.1 (a patched build), but any value of HSE06's is an estimate from a single point. On the cases calculated so far, the main method missed its check against published measurements, most of them taken from abstracts or at second hand: a crystal's lowest limit in shear differed from the stress at an indenter's first pop-in by 38% (1.9 GPa) at the median of 22 crystals, and was the higher in 12, and the order was right in 83% of the pairs whose measurements differ by over 30%."}], "members": [{"member": "tension along [1 0 0]", "r2SCAN": 16.9, "PBEsol": 14.3, "RPBE": 13.6, "HSE06": 18.0}, {"member": "tension along [1 1 0]", "note": "HSE06's estimate is rough, since on its coarser k-mesh the same estimate of r²SCAN's own stress is 16% off.", "r2SCAN": 10.8, "PBEsol": 8.47, "RPBE": 9.23, "HSE06": 11.3}, {"member": "tension along [1 1 1]", "r2SCAN": 11.1, "PBEsol": 10.8, "RPBE": 8.84, "HSE06": 11.3}, {"member": "shear on (1 1 1) along [-1 -1 2]", "r2SCAN": 7.99, "PBEsol": 6.29, "RPBE": 6.47, "HSE06": 8.06}, {"member": "shear on (1 1 1) along [1 -1 0]", "note": "HSE06's estimate is rough, since on its coarser k-mesh the same estimate of r²SCAN's own stress is 8% off.", "r2SCAN": 5.16, "PBEsol": 3.79, "RPBE": 4.44, "HSE06": 5.44}, {"member": "shear on (1 1 1) along [1 1 -2]", "r2SCAN": 4.39, "PBEsol": 3.22, "RPBE": 3.8, "HSE06": 4.5}], "agreement": {"margin": 0.2, "all methods": {"on_each_member's_sign": {"agree": 6, "disagree": 0}, "on_each_pair's_order": {"agree": 14, "disagree": 1}}, "PBEsol against r2SCAN": {"on_each_member's_sign": {"agree": 6, "disagree": 0}, "on_each_pair's_order": {"agree": 15, "disagree": 0}, "mean_difference": -1.58, "mean_absolute_difference_as_percent_of_the_mean_size": 16.8, "mean_absolute_difference_in_changes_between_members_as_percent_of_their_mean_size": 18.4}, "RPBE against r2SCAN": {"on_each_member's_sign": {"agree": 6, "disagree": 0}, "on_each_pair's_order": {"agree": 14, "disagree": 1}, "mean_difference": -1.66, "mean_absolute_difference_as_percent_of_the_mean_size": 17.7, "mean_absolute_difference_in_changes_between_members_as_percent_of_their_mean_size": 21.9}, "HSE06 against r2SCAN": {"on_each_member's_sign": {"agree": 6, "disagree": 0}, "on_each_pair's_order": {"agree": 14, "disagree": 0, "too_close_to_tell": 1}, "mean_difference": 0.377, "mean_absolute_difference_as_percent_of_the_mean_size": 4.0, "mean_absolute_difference_in_changes_between_members_as_percent_of_their_mean_size": 7.7}}}, {"quantity": "the strain at the peak, in per cent", "methods_and_checks": [{"for": ["tension along [1 0 0]", "tension along [1 1 0]", "tension along [1 1 1]"], "about": "The ideal strength is the first peak of the true stress against the engineering strain, along a path that keeps the cell's periodicity and the symmetry that the load leaves. It is an upper bound for a crystal with no defects, and real ones usually fail far below it. Each functional followed its own path in VASP 6.6.1 (a patched build), but any value of HSE06's is an estimate from a single point. On the cases calculated so far, the main method missed its check against published measurements, most of them taken from abstracts or at second hand: the limit in tension should be at least the strength of the best whiskers, nanowires and sheets, and was 2.4 times that at the median of 31 axes. But it was over 10% below in 5, mostly fcc metals along [1 1 0], whose measurements are themselves doubtful. Over all, the order was right in 84% of the pairs whose measurements differ by over 30%."}, {"for": ["shear on (1 1 1) along [-1 -1 2]", "shear on (1 1 1) along [1 -1 0]", "shear on (1 1 1) along [1 1 -2]"], "about": "The ideal strength is the first peak of the true stress against the engineering strain, along a path that keeps the cell's periodicity and the symmetry that the load leaves. It is an upper bound for a crystal with no defects, and real ones usually fail far below it. Each functional followed its own path in VASP 6.6.1 (a patched build), but any value of HSE06's is an estimate from a single point. On the cases calculated so far, the main method missed its check against published measurements, most of them taken from abstracts or at second hand: a crystal's lowest limit in shear differed from the stress at an indenter's first pop-in by 38% (1.9 GPa) at the median of 22 crystals, and was the higher in 12, and the order was right in 83% of the pairs whose measurements differ by over 30%."}], "members": [{"member": "tension along [1 0 0]", "r2SCAN": 32.5, "PBEsol": 27.5, "RPBE": 30.0}, {"member": "tension along [1 1 0]", "note": "HSE06's estimate is rough, since on its coarser k-mesh the same estimate of r²SCAN's own stress is 16% off.", "r2SCAN": 25.0, "PBEsol": 17.5, "RPBE": 22.5}, {"member": "tension along [1 1 1]", "r2SCAN": 17.5, "PBEsol": 17.5, "RPBE": 16.5}, {"member": "shear on (1 1 1) along [-1 -1 2]", "r2SCAN": 28.0, "PBEsol": 25.8, "RPBE": 28.0}, {"member": "shear on (1 1 1) along [1 -1 0]", "note": "HSE06's estimate is rough, since on its coarser k-mesh the same estimate of r²SCAN's own stress is 8% off.", "r2SCAN": 31.5, "PBEsol": 24.5, "RPBE": 28.0}, {"member": "shear on (1 1 1) along [1 1 -2]", "r2SCAN": 35.0, "PBEsol": 24.5, "RPBE": 31.5}], "agreement": {"margin": 2.0, "all methods": {"on_each_member's_sign": {"agree": 6, "disagree": 0}, "on_each_pair's_order": {"agree": 8, "disagree": 1, "too_close_to_tell": 6}}, "PBEsol against r2SCAN": {"on_each_member's_sign": {"agree": 6, "disagree": 0}, "on_each_pair's_order": {"agree": 8, "disagree": 1, "too_close_to_tell": 6}, "mean_difference": -5.37, "mean_absolute_difference_as_percent_of_the_mean_size": 19.0, "mean_absolute_difference_in_changes_between_members_as_percent_of_their_mean_size": 62.0}, "RPBE against r2SCAN": {"on_each_member's_sign": {"agree": 6, "disagree": 0}, "on_each_pair's_order": {"agree": 11, "disagree": 0, "too_close_to_tell": 4}, "mean_difference": -2.17, "mean_absolute_difference_as_percent_of_the_mean_size": 7.7, "mean_absolute_difference_in_changes_between_members_as_percent_of_their_mean_size": 22.0}}}]}